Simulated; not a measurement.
{"film": "amorphous InGaZnO₄ (cooled at 270 K/ps)", "defect": "a doubly ionised oxygen vacancy", "series": "Oxygen vacancies in whole cells of amorphous In–Ga–Zn oxides, from film to film", "method": "Plane-wave PAW DFT in our DFT code, at the one k-point (¼, ¼, ¼) and at the film's own fixed lattice. r²SCAN found the structures, with the middle of a smooth cutoff at 330 eV in the searches and then at 540 eV. HSE06, DD-PBE0 and HISS are single points at those structures, at 510 eV. DD-PBE0 has 1/ε∞ = 0.279 of exact exchange, by the film's calculated ε∞, and HISS is a double range-separated hybrid. An even number of electrons was relaxed without spin, and then tested for a lower magnetic state in r²SCAN, but not in the hybrids. \"HSE06, relaxed\" has each structure converged again in HSE06. The search alone was at the k-point (½, ½, ½). A site is named by the metals about its O in the perfect film. A vacancy's site is the O's place that is left over when all O are matched to those by the least movement. The vacancy was relaxed at every O, and again with each near O halfway into it. Further starts came from a learned potential, which relaxed nine hard shakes at every O, and annealed the 16 lowest sites for 16 ps at up to 900 K. The neutral vacancy was relaxed at every O and about the lowest ionised forms, with metals drawn together, but had no anneal of its own, which may raise the level. A neutral form counts only if it keeps its electrons, though one that gives them to the conduction band may lie lower. A minimum or a hop wasn't kept if its atoms that move over 0.5 Å (16 or more, for a neutral form) form a chain across the cell, and so join their own images. A glass can relax for good when it's disturbed. So at low or limiting minima the defect was undone and the film relaxed, and any gain of over 0.05 eV was added back there, and at each minimum that is nearer to that film than to the first. That test can miss a gain, so a low site may still owe some of its depth to one. It can also find a gain that a form hadn't taken, which puts that form too high. A vacancy's O was put back in its own place and in other holes, 24 of them for the lowest sites. Hops between those minima were then tried in rounds, the likeliest to carry the flow first, by nudged elastic bands, and each saddle was converged and relaxed down both sides. It gets the lesser of their gains, and lies no lower than either. A converged elastic band also joins its own ends, at its top, and a low one that failed to was run longer, with twice the images. A band can step over a narrow saddle or a gain, or pass through a minimum or a hop that spans the cell, and so may join its ends too low. A minimum's chain across the cell was counted from the first film. But once the search had ended, up to two refused minima of charge +2 were tested further, if they lay over 0.05 eV under the lowest and had no chain as counted from a film that had relaxed for good. Each was kept if it stayed that low after more tests for a gain, and also after allowing for its change against plain vacancies in a cell four times as large. A gain that those tests found was also added back at any kept minimum that is nearer to its film than to every earlier one. The long-range barrier is the top of the lowest way that was found from a site to its own periodic image, over the cell's lowest site, without the zero-point energy. The diffusivity D is that of one defect in equilibrium on the whole periodic network, as the mean of three axes. The search aims at the lowest way in any direction, so D is often that of one channel, which repeats from cell to cell. Rates are from harmonic transition-state theory with quantum modes and no thermal expansion, times Skodje and Truhlar's tunnelling factor for a parabolic barrier. A prefactor is one saddle's rate divided by exp(−barrier/kT), so it includes the zero-point energy, which the barrier leaves out. Every method's rate has r²SCAN's prefactor, in which any other mode within 15 cm⁻¹ of zero counts as 15. The modes are the whole cell's, at the search's settings. A site's share of the time includes its vibrations' free energy, and a rate from the lowest site counts only for that site's share. Only the sites and saddles that matter most were converged at 540 eV, and have their own hybrids and modes. The rest keep the search's energies, moved as those moved on average, though a hybrid can reorder them by a few tenths of an eV. A linear fit of ours, of the hybrids' energies to interatomic distances, then picked any further minima of charge +2 that a hybrid might put under the lowest, and up to three of those were converged too. One was passed over if it lay in another relaxed film, or if its own or a neighbour's undoing showed a gain in r²SCAN, or by that fit one of over half its depth in a hybrid. No value is the fit's. It also picked saddles to converge, where their assumed heights made a hybrid's way across seem too low or too high. A step's free energy is never taken as lower than that of either end. Where unconverged minima more than halved D in that way, the weightiest were converged too. A missed hop would make D too low, and a missed deeper site too high. A real film also has rarer and deeper sites than one cell, and other defects that trap, so fewer defects should move more slowly there. A formation energy has the Fermi level at the same method's conduction edge, with the atoms at rest, counts O from ½O₂ and H from ½H₂, and has Kumagai and Oba's correction for a charge's images, as the mean over the cell's converged structures at that charge. The level is the Fermi level at which the lowest forms that were found at the two charges tie, wherever they lie in the cell. It's counted from that edge, so one in the gap is negative. D is the vacancy's, as the net flow of O that it carries, and not a tracer's. D at the edge is for the Fermi level at the conduction edge, if the ionised vacancy freely becomes the cell's lowest neutral one, which is assumed not to move. That one's hops would raise it, and a lower neutral form would lower it. It leaves out the charge +1, and the change in vibrations between those two. In, Ga and Zn count as bonded to O within 2.65, 2.35 and 2.5 Å, and to H within 2.45, 2.2 and 2.25. A bond to O is broken or made if it passes that by 0.15 Å on both sides.", "film's_making": "The film is modelled by 8 cubic, periodic and stoichiometric cells of 168 atoms, with no surface and no hydrogen of their own. A learned potential cooled each from a melt, at 270 K/ps from 1,900 to 700 K, at no pressure. r²SCAN relaxed the cells to zero pressure, though a cube keeps a shear stress of about 1 GPa, and aged them: it put a vacancy (neutral, and +2) or a proton at each O, or a hydride beside each metal atom, relaxed, undid that and relaxed again, and kept any form that was over 0.04 eV lower with no O–O or metal–metal bond. A wider search can still find lower ones. A sputtered or ALD film isn't made so, and its structure may differ.", "known_errors": "An ionised vacancy's change fills much of so small a cell, so one cell's figures are rough. In six cells of different compositions, r²SCAN's search went on with more starts at every O, about 65% more hops and a longer anneal at 1,000 K. That found a lower way across in three, by 0.10 to 0.32 eV, and moved the barrier by 0.13 eV (root mean square; 9%) and D at 300 °C by 0.9 of a decade. In 12 cells the lowest site and the two weightiest saddles were converged again in a cell eight times as large, in r²SCAN at the lower cutoff and with no new search. The heights of 19 saddles moved by 0.27 eV (root mean square; 19% of the mean barrier), and by up to 0.8, while 5 didn't converge. None of those cells was of lowered density. A minimum that is nearer to several relaxed films than to the first takes the greatest of their gains, which may be too much. At the search's own sites every method takes r²SCAN's gain, which the lowest has in about a third of the cells. Some of a site's depth in a hybrid may be a gain of the film's that r²SCAN lacks. The remaining tests were of single hops in such films. At the full cutoff and with opposite finite differences, 12 hops' r²SCAN prefactors moved by 0.08 of a decade (root mean square; 20%), but the harmonic approximation itself wasn't tested. At the same structures, 31 r²SCAN barriers differed in VASP by 0.05 eV (root mean square; 6%). Against the RPA at the same structures, 36 barriers of defects with H were on average 12% lower in r²SCAN, and 7 to 8% in HSE06 and DD-PBE0, while HISS's scattered by 12%. For 24 of bare vacancies, the root mean square difference was 5% in HSE06 and DD-PBE0, 10% in r²SCAN and 14% in HISS.", "lab_check": "We found no measured barrier or rate that is known to be this defect's, so these values are unchecked. Models of films' anneals and transistors' drift that were built on like calculations have missed their tests against measurements.", "cell": {"name": "cell 4", "atoms": "In24 Ga24 Zn24 O96", "side_Å": 12.87, "film's_density_g/cm³": 5.75, "defects_per_cm³": "5e+20"}, "search": "701 relaxations and 675 tried hops gave 613 minima and 368 saddles that were kept. Of those, 1 sites and 17 tops were converged at 540 eV and kept, which in r²SCAN at 300 °C have 100% of the defect's time and 92% of the resistance. The main ones are given.", "lowest_sites": [{"site": "O 152 (GaZn3)", "film's_change": {"furthest_move": "O by 1.20 Å", "move_over_0.5_Å": "5 O and 1 Zn", "bonds_broken": "2 Ga–O and 2 Zn–O", "bonds_made": "3 Zn–O"}, "share_of_the_defect's_time_in_r²SCAN": {"100 °C": "100%", "400 °C": "99%"}}], "lowest_way_across_in_r²SCAN": {"steps": 18, "sites": "O 109 (In2GaZn), O 87 (In2Ga), O 80 (InGa3), O 96 (InGaZn), O 106 (Ga2Zn), O 141 (InGa2), O 144 (InGaZn2), O 109 (In2GaZn)"}, "limiting_steps": [{"step": "O moves into the vacancy", "top": "a saddle", "sites": ["InGaZn2", "In2GaZn"], "O_moves_Å": 1.92, "film's_change": {"furthest_move": "O by 1.92 Å", "move_over_0.5_Å": "2 O", "bonds_broken": "1 In–O, 1 Ga–O and 1 Zn–O", "bonds_made": "1 Ga–O and 1 Zn–O"}, "moving_O's_metals": "Zn at 1.90 Å (5 O), In at 2.13 Å (6 O), Zn at 2.41 Å (5 O)", "atoms_within_3.5_Å_of_the_moving_O_xyz": "O 0.00 0.00 0.00; Zn 1.21 -0.82 -1.21; In -1.76 0.81 0.87; Zn 0.90 -1.93 1.13; O 2.57 -0.85 0.46; Ga -0.99 1.41 -2.25; O -0.31 -0.22 -2.87; In 0.53 2.92 -0.09; O -2.80 -1.02 0.59; O 1.56 2.19 1.47; O -2.40 1.59 -1.08; O -1.15 0.61 2.88; Ga 2.81 0.90 1.15; O -1.10 2.92 1.30; O 1.08 -2.79 -1.60; Ga -2.11 -2.63 0.37", "imaginary_wavenumber_cm⁻¹": 187, "over_the_lowest_site_eV": {"r²SCAN": 1.82, "HSE06": 1.75, "DD-PBE0": 1.74, "HISS": 1.68, "HSE06, relaxed": 1.75}, "prefactor_from_r²SCAN's_lowest_site_THz": {"100 °C": 15.0, "200 °C": 18.0, "300 °C": 20.0, "400 °C": 21.0}, "share_of_the_network's_resistance_in_r²SCAN": {"100 °C": "44%", "400 °C": "21%"}}, {"step": "O moves into the vacancy", "top": "a saddle", "sites": ["InGaZn2", "In2GaZn"], "O_moves_Å": 1.99, "film's_change": {"furthest_move": "O by 1.99 Å", "move_over_0.5_Å": "2 O and 2 Zn", "bonds_broken": "1 In–O, 1 Ga–O and 1 Zn–O", "bonds_made": "2 Zn–O"}, "moving_O's_metals": "Zn at 1.96 Å (5 O), Zn at 2.04 Å (4 O), In at 2.12 Å (6 O), Ga at 2.35 Å (5 O)", "atoms_within_3.5_Å_of_the_moving_O_xyz": "O 0.00 0.00 0.00; Zn 1.68 -0.79 -0.64; Zn -1.15 -0.99 -1.36; In -1.29 0.93 1.41; Ga -0.31 1.75 -1.53; O 0.36 0.19 -2.44; O -1.89 1.77 -0.46; O -2.34 -1.00 1.54; O 1.29 -2.72 -1.01; O 2.88 -1.03 1.00; O -1.67 -2.88 -0.71; Ga -1.75 -2.66 1.19; Zn 1.47 -2.61 1.67; O -0.52 0.68 3.33; O 2.06 1.94 1.98", "imaginary_wavenumber_cm⁻¹": 106, "over_the_lowest_site_eV": {"r²SCAN": 1.77, "HSE06": 1.83, "DD-PBE0": 1.83, "HISS": 1.92, "HSE06, relaxed": 1.84}, "prefactor_from_r²SCAN's_lowest_site_THz": {"100 °C": 1.1, "200 °C": 1.0, "300 °C": 1.0, "400 °C": 1.0}, "share_of_the_network's_resistance_in_r²SCAN": {"100 °C": "30%", "400 °C": "14%"}, "sets_the_barrier_in": ["r²SCAN"]}, {"step": "the film rearranges about the defect", "top": "a saddle", "sites": ["In2GaZn"], "O_moves_Å": 1.13, "film's_change": {"furthest_move": "Zn by 1.17 Å", "move_over_0.5_Å": "4 Zn, 9 O, 2 Ga and 3 In", "bonds_broken": "3 In–O, 3 Ga–O and 4 Zn–O", "bonds_made": "1 In–O, 1 Ga–O and 3 Zn–O"}, "moving_O's_metals": "Ga at 1.85 Å (4 O), In at 2.05 Å (4 O), Zn at 2.25 Å (5 O)", "atoms_within_3.5_Å_of_the_moving_O_xyz": "O 0.00 0.00 0.00; Ga -0.94 -1.52 -0.46; In 0.43 -0.06 2.00; Zn -0.11 2.23 0.27; Zn -1.53 0.77 -2.29; O -2.33 -1.64 0.75; O -1.83 -1.26 -2.05; O 1.04 1.86 2.24; O -0.96 2.48 -1.67; O -0.25 -3.28 -0.87; O -1.26 -0.32 3.22", "imaginary_wavenumber_cm⁻¹": 40, "over_the_lowest_site_eV": {"r²SCAN": 1.77, "HSE06": 1.8, "DD-PBE0": 1.81, "HISS": 1.95, "HSE06, relaxed": 1.78}, "prefactor_from_r²SCAN's_lowest_site_THz": {"100 °C": 7.3, "200 °C": 7.1, "300 °C": 7.0, "400 °C": 7.0}, "share_of_the_network's_resistance_in_r²SCAN": {"100 °C": "18%", "400 °C": "29%"}}, {"step": "the film rearranges about the defect", "top": "a saddle", "sites": ["In2Ga"], "O_moves_Å": 1.79, "film's_change": {"furthest_move": "O by 1.79 Å", "move_over_0.5_Å": "11 O, 2 Zn and 2 Ga", "bonds_broken": "5 In–O, 1 Ga–O and 4 Zn–O", "bonds_made": "2 In–O, 3 Ga–O and 4 Zn–O"}, "moving_O's_metals": "Zn at 1.91 Å (4 O), Ga at 2.11 Å (5 O), Zn at 2.16 Å (5 O), Ga at 2.26 Å (6 O), Zn at 2.31 Å (5 O)", "atoms_within_3.5_Å_of_the_moving_O_xyz": "O 0.00 0.00 0.00; Zn -0.31 1.73 0.75; Ga 0.80 -1.10 -1.61; Zn -1.82 0.07 -1.16; Ga 2.21 -0.15 0.47; Zn -1.57 -0.67 1.56; O 1.61 -1.88 -0.07; O 2.10 0.30 -1.52; O -2.00 -1.81 -0.13; O -1.70 2.12 -0.61; O -0.89 0.99 2.47; O -0.70 -0.66 -2.65; O 2.15 -0.47 2.36; O -0.49 -1.79 2.73; In 0.77 -2.90 1.52; O 0.84 3.26 0.77", "imaginary_wavenumber_cm⁻¹": 78, "over_the_lowest_site_eV": {"r²SCAN": 1.71, "HSE06": 1.8, "DD-PBE0": 1.82, "HISS": 1.96, "HSE06, relaxed": 1.8}, "prefactor_from_r²SCAN's_lowest_site_THz": {"100 °C": 31.0, "200 °C": 29.0, "300 °C": 27.0, "400 °C": 27.0}, "share_of_the_network's_resistance_in_r²SCAN": {"100 °C": "2%", "400 °C": "3%"}, "sets_the_barrier_in": ["HSE06, relaxed"]}, {"step": "the film rearranges about the defect", "top": "a saddle", "sites": ["InGa3"], "O_moves_Å": 1.87, "film's_change": {"furthest_move": "O by 1.87 Å", "move_over_0.5_Å": "7 O, 1 Ga, 2 Zn and 1 In", "bonds_broken": "2 In–O, 3 Ga–O and 3 Zn–O", "bonds_made": "3 In–O, 2 Ga–O and 2 Zn–O"}, "moving_O's_metals": "Zn at 1.89 Å (4 O), Zn at 2.04 Å (5 O), Ga at 2.04 Å (5 O), Ga at 2.27 Å (6 O)", "atoms_within_3.5_Å_of_the_moving_O_xyz": "O 0.00 0.00 0.00; Zn -0.36 1.63 0.89; Zn -1.82 0.00 -0.92; Ga 0.76 -1.19 -1.48; Ga 2.17 -0.30 0.59; O 1.42 -2.02 0.12; O 2.11 0.13 -1.39; O -0.76 -0.75 -2.50; O -1.78 2.09 -0.42; Zn -1.86 -0.81 1.92; O -2.19 -1.81 0.22; O -1.02 0.80 2.54; O 2.07 -0.57 2.46; In 2.07 2.34 -0.97; O 0.73 3.18 1.02; O 3.04 1.48 0.76", "imaginary_wavenumber_cm⁻¹": 63, "over_the_lowest_site_eV": {"r²SCAN": 1.65, "HSE06": 1.81, "DD-PBE0": 1.85, "HISS": 2.08, "HSE06, relaxed": 1.79}, "prefactor_from_r²SCAN's_lowest_site_THz": {"100 °C": 160.0, "200 °C": 130.0, "300 °C": 110.0, "400 °C": 100.0}, "share_of_the_network's_resistance_in_r²SCAN": {"100 °C": "0%", "400 °C": "0%"}, "sets_the_barrier_in": ["HSE06", "DD-PBE0"]}, {"step": "the film rearranges about the defect", "top": "a saddle", "sites": ["InGa3", "Ga3"], "O_moves_Å": 1.12, "film's_change": {"furthest_move": "O by 1.12 Å", "move_over_0.5_Å": "2 O and 1 Ga", "bonds_broken": "1 Ga–O and 1 Zn–O", "bonds_made": "1 In–O and 2 Ga–O"}, "moving_O's_metals": "Ga at 1.83 Å (4 O), In at 2.04 Å (5 O)", "atoms_within_3.5_Å_of_the_moving_O_xyz": "O 0.00 0.00 0.00; Ga -0.64 0.50 1.64; In 0.10 -2.04 -0.07; Ga 2.62 -0.05 0.20; O 0.80 0.46 2.76; O 2.21 -1.92 0.05; O 2.26 1.72 0.71; O -0.85 1.20 -2.55; O -2.03 -0.66 2.04; Ga -2.15 1.51 -1.36; O -1.48 2.15 1.48; Zn -2.89 -1.31 0.38; O -3.27 0.13 -0.90; O -0.15 -2.81 1.96", "imaginary_wavenumber_cm⁻¹": 127, "over_the_lowest_site_eV": {"r²SCAN": 1.7, "HSE06": 1.78, "DD-PBE0": 1.8, "HISS": 1.93, "HSE06, relaxed": 1.77}, "prefactor_from_r²SCAN's_lowest_site_THz": {"100 °C": 670.0, "200 °C": 580.0, "300 °C": 540.0, "400 °C": 520.0}, "share_of_the_network's_resistance_in_r²SCAN": {"100 °C": "0%", "400 °C": "0%"}, "sets_the_barrier_in": ["HISS"]}], "long-range_barrier_eV": {"r²SCAN": 1.77, "HSE06": 1.81, "DD-PBE0": 1.85, "HISS": 1.94, "HSE06, relaxed": 1.8}, "its_range_across_methods": {"eV": 0.17, "percent_of_their_mean": 9}, "that_barrier_plus_the_lowest_site's_formation_energy_eV": {"r²SCAN": 3.44, "HSE06": 3.56, "DD-PBE0": 4.46, "HISS": 4.56, "HSE06, relaxed": 3.61}, "plainly_relaxed_vacancies_over_the_lowest_site_in_r²SCAN_eV": {"least": 0.57, "median": 1.88}, "level_(+2/0)_between_the_lowest_forms,_from_the_conduction_edge_eV": {"r²SCAN": 0.58, "HSE06": 0.42, "DD-PBE0": 0.02, "HISS": 0.15, "HSE06, relaxed": 0.35}, "diffusivity": {"100 °C": {"log10_of_D_in_cm²/s": {"r²SCAN": -25.7, "HSE06": -25.8, "DD-PBE0": -26.0, "HISS": -26.2, "HSE06, relaxed": -25.7}, "range_in_decades": 0.6, "log10_of_D_at_the_edge": {"r²SCAN": -25.7, "HSE06": -25.8, "DD-PBE0": -26.1, "HISS": -26.2, "HSE06, relaxed": -25.7}}, "200 °C": {"log10_of_D_in_cm²/s": {"r²SCAN": -20.5, "HSE06": -20.6, "DD-PBE0": -20.8, "HISS": -20.8, "HSE06, relaxed": -20.5}, "range_in_decades": 0.3, "log10_of_D_at_the_edge": {"r²SCAN": -20.5, "HSE06": -20.6, "DD-PBE0": -21.0, "HISS": -20.8, "HSE06, relaxed": -20.5}}, "300 °C": {"log10_of_D_in_cm²/s": {"r²SCAN": -17.1, "HSE06": -17.3, "DD-PBE0": -17.4, "HISS": -17.3, "HSE06, relaxed": -17.2}, "range_in_decades": 0.3, "log10_of_D_at_the_edge": {"r²SCAN": -17.1, "HSE06": -17.3, "HISS": -17.3, "HSE06, relaxed": -17.2}}, "400 °C": {"log10_of_D_in_cm²/s": {"r²SCAN": -14.8, "HSE06": -14.9, "DD-PBE0": -15.0, "HISS": -14.8, "HSE06, relaxed": -14.8}, "range_in_decades": 0.2, "log10_of_D_at_the_edge": {"r²SCAN": -14.8, "HSE06": -14.9, "DD-PBE0": -15.2, "HISS": -14.8, "HSE06, relaxed": -14.8}}}, "Arrhenius_fit_of_D": {"activation_energy_eV": {"r²SCAN": 1.81, "HSE06": 1.81, "DD-PBE0": 1.83, "HISS": 1.89, "HSE06, relaxed": 1.8}, "log10_of_D0_in_cm²/s": {"r²SCAN": -1.3, "HSE06": -1.3, "DD-PBE0": -1.3, "HISS": -0.6, "HSE06, relaxed": -1.4}}, "notes": ["The defect was undone at 88 minima of charge +2, and gains of up to 1.08 eV were added back at 142 of all 613. Without that, r²SCAN's barrier in the search would be 2.31 eV and not 1.76."], "run_times": ["rough r²SCAN relaxations of a search, in our DFT code, 3 runs (168 atoms): 33 to 333 s each on 4 vCPUs (AMD EPYC).", "rough r²SCAN searches for saddles, from guesses or nudged elastic bands, with their descents, in our DFT code, 3 runs (167 atoms): 62 to 172 s each on one H100.", "rough r²SCAN searches for saddles, from guesses or nudged elastic bands, with their descents, in our DFT code, 221 runs (167 atoms): 24 to 173 s each on one H200.", "rough r²SCAN searches for saddles, from guesses or nudged elastic bands, with their descents, in our DFT code (167 atoms): 1,671 s on 4 vCPUs (AMD EPYC).", "rough r²SCAN relaxations of a search, in our DFT code, 313 runs (168 atoms): 8 to 47 s each on one H200.", "rough r²SCAN relaxations of a search, in our DFT code, 6 runs (168 atoms): 64 to 305 s each on 8 vCPUs (AMD EPYC).", "rough r²SCAN relaxations of a search, in our DFT code, 12 runs (168 atoms): 11 to 29 s each on one H100.", "rough r²SCAN nudged elastic bands with twice the images, and their saddles and descents, in our DFT code, 10 runs (167 atoms): 19 to 72 s each on one H200.", "r²SCAN relaxation and single point, in our DFT code (167 atoms): 15 s on one H200.", "single points in HSE06, DD-PBE0, HISS, with the search for lower states, in our DFT code, 13 runs (167 atoms): 36 to 73 s each on one H200.", "HSE06 relaxation and single point, in our DFT code (167 atoms): 22 s on one H200.", "the whole cell's rough r²SCAN force constants, by finite differences, in our DFT code, 13 runs (167 atoms): 114 to 180 s each on one H200.", "r²SCAN saddle search and single point, in our DFT code, 12 runs (167 atoms): 13 to 21 s each on one H200.", "HSE06 saddle search and single point, in our DFT code, 12 runs (167 atoms): 25 to 55 s each on one H200.", "the molecule O₂ in each method, in our DFT code (2 atoms): 69 s on one H200.", "r²SCAN saddle search and single point, in our DFT code, 5 runs (167 atoms): 198 to 412 s each on 8 vCPUs (AMD EPYC, Intel Xeon).", "single points in HSE06, DD-PBE0, HISS, with the search for lower states, in our DFT code, 5 runs (167 atoms): 38 to 47 s each on one H100.", "HSE06 saddle search and single point, in our DFT code, 5 runs (167 atoms): 30 to 38 s each on one H100.", "the whole cell's rough r²SCAN force constants, by finite differences, in our DFT code, 5 runs (167 atoms): 130 to 153 s each on one H100."]}